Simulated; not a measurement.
{"property": "nucleation of a metal on a surface: a small cluster, flat against heaped", "metal": "Bi", "atoms": 5, "substrate": "bare α-Al₂O₃(0001)", "series": ["Bi clusters on bare α-Al₂O₃(0001), by the number of atoms", "Clusters of 5 atoms on bare α-Al₂O₃(0001), by the metal", "Clusters of 5 Bi atoms, by the substrate"], "slab": "The slab was cut from the bulk crystal, with 4 Al–O₃–Al layers, of which the lowest is held. Its back is bare and relaxed. Its cell has 140 atoms.", "method": "Plane-wave PAW DFT, with a dipole correction, a 2×2 k-mesh and 0.03 eV of Gaussian smearing, from which the energies are extrapolated to none. r²SCAN+rVV10 (cutoff 570 eV) chose the structures. PBEsol (510 eV) and rev-vdW-DF2 (510 eV) relaxed those again wherever they give a value, with no wider search. All are on r²SCAN+rVV10's lattice. In the DFT code each final energy had a search for lower electronic states with collinear spins, which doesn't try every magnetic order. There is no spin–orbit, zero-point or thermal term, and no vibrations were calculated. The free atom is in each method's lowest state, which needn't be the real atom's.", "search": "The learned potentials PET-MAD-S v1.6.0 and PET-OMat-S v1.0.0 (with D3) and a third one relaxed 470 random, grown and altered starts, and any that split or came within 4.3 Å of its periodic image was dropped. r²SCAN+rVV10 at 450 eV on a 1×1 k-mesh shifted off Γ began to relax 22 of their low structures, and went on with 7, of which 3 had the full settings. A potential also chose some of the relaxations' steps, but every structure here ends on DFT's own forces (at most 0.06 eV/Å, or 0.08 in the other relaxed methods).", "definitions": "A cluster is heaped if an atom sits on top of others, or stands over 1.2 Å above one and clearly further from the slab, so an upright one counts. Any other is called flat, and can be tilted, puckered or even three-dimensional. Either may be a saddle. One under which a bond of the slab has parted counts apart, as reacted. Reactions, alloying and defects weren't searched for. But for their difference, the energies are of the lower of flat and heaped, and a positive binding is a gain.", "known_errors": "This method missed our own marks against measurements. In r²SCAN+rVV10, dimers' binding on metals had a median error of 47% (0.09 eV; always guessing the measured median gives 34%), too strong in 6 of 14, with the right sign in 10 of 11 changes over 0.1 eV. Lone atoms' binding, nearly all on metals, had a median error of 26% (0.53 eV; always guessing the measured median gives 15%), too strong in 21 of 26, with the right sign in 48 of 62 changes over 0.1 eV. Whether the flat cluster of six is the lower gave the observed wetting in 50 of 59 pairs, and wrongly said 'wets' in 9 and 'does not wet' in 0, while guessing that metals alone are wetted gets 50. No nitride, silica or passivated face was among these. A search of twice the effort from another seed, on 25 random pairs of this sort, ended over 0.1 eV lower for 8 of 129 structures and as much higher for 1 (by at most 1.2 eV, or 11% of that one's binding against free atoms). It found 6 forms that the first hadn't, and missed 3. With a denser mesh (and a metal one layer thicker) or a wider sheet, the binding per atom of 12 clusters of four against free atoms moved by at most 0.09 eV (2%). Heaped less flat moved by at most 0.11 eV (10% of its mean size), but for one case whose new search missed the lowest heap, by 2.0 eV.", "note": "Its flat form's atoms differ in height by 1.1 Å, so that form isn't a level layer.", "energies_eV": {"heaped less flat, for the whole cluster (positive if flat is lower)": {"r²SCAN+rVV10": -0.04, "PBEsol": -0.24, "rev-vdW-DF2": -0.04}, "binding per atom, against lone adatoms": {"r²SCAN+rVV10": 1.31, "PBEsol": 1.51, "rev-vdW-DF2": 1.33}, "binding of the last atom, against a lone adatom": {"r²SCAN+rVV10": 1.0, "PBEsol": 1.06, "rev-vdW-DF2": 0.93}, "binding per atom, against free atoms": {"r²SCAN+rVV10": 2.2, "PBEsol": 2.51, "rev-vdW-DF2": 2.43}, "binding against two clusters, of 3 and 2 atoms": {"r²SCAN+rVV10": 1.04, "PBEsol": 1.2, "rev-vdW-DF2": 0.97}}, "agreement_on_the_sign": {"heaped less flat, for the whole cluster (positive if flat is lower)": "too close to tell, as a value is within 0.05 eV of zero", "binding per atom, against lone adatoms": "all 3 methods agree"}, "structures_in_r²SCAN+rVV10": {"surface_cell_ang": [[12.58, 0.0], [-6.29, 10.89]], "flat": {"shape": "three-dimensional", "raised_atoms": 0, "distances_between_neighbours_ang": [2.93, 2.95, 2.95, 2.95, 3.03], "each_atom's_nearest_in_the_slab_ang": ["Al 2.78", "O 2.31", "O 2.46, O 2.78", "O 3.36", "Al 2.81"], "heights_over_the_clean_slab's_highest_atom_but_H_ang": [3.19, 2.17, 2.14, 2.96, 3.28], "largest_move_of_a_slab_atom_but_H_ang": 0.76, "bader_charge_e": 0.1, "atoms'_Hirshfeld_moments_muB": [0.0, 0.1, 0.1, 0.7, 0.0], "moment_of_the_cell_muB": 1.0, "highest_filled_and_lowest_empty_level_on_the_mesh_from_the_vacuum_eV": [-4.48, -3.57], "binding_within_the_cluster_lifted_off_and_frozen_eV": 7.84, "binding_of_that_frozen_cluster_to_the_slab_eV": 3.12, "distance_to_its_periodic_image_ang": 8.0, "atoms_from_its_middle_ang": ["Bi 0.96 -2.23 0.45", "Bi -1.76 -1.75 -0.58", "Bi -2.06 1.27 -0.61", "Bi 2.46 0.31 0.21", "Bi 0.40 2.40 0.53"], "nearest_slab_atoms_ang": ["O -1.72 -1.38 -2.86", "O -0.95 1.25 -2.80", "O -3.51 0.82 -2.93", "Al 1.26 -2.39 -2.31", "Al 0.41 2.34 -2.28", "O -2.59 3.25 -2.88", "O -2.62 -3.83 -2.89", "O -0.04 -3.40 -2.93", "O 3.53 -0.33 -2.91"]}, "heaped": {"shape": "three-dimensional", "raised_atoms": 1, "distances_between_neighbours_ang": [2.97, 2.98, 2.98, 3.01, 3.05, 3.12, 3.84], "each_atom's_nearest_in_the_slab_ang": ["Al 3.04, O 3.42", "Al 5.25", "O 2.30", "O 2.93, O 3.18, Al 3.28, O 3.35", "Al 2.81"], "heights_over_the_clean_slab's_highest_atom_but_H_ang": [3.14, 5.3, 2.16, 2.55, 3.17], "largest_move_of_a_slab_atom_but_H_ang": 0.75, "bader_charge_e": 0.14, "atoms'_Hirshfeld_moments_muB": [0.0, 0.8, 0.1, 0.0, 0.1], "moment_of_the_cell_muB": 1.0, "highest_filled_and_lowest_empty_level_on_the_mesh_from_the_vacuum_eV": [-4.59, -3.41], "binding_within_the_cluster_lifted_off_and_frozen_eV": 8.53, "binding_of_that_frozen_cluster_to_the_slab_eV": 2.46, "distance_to_its_periodic_image_ang": 8.6, "atoms_from_its_middle_ang": ["Bi -1.93 0.82 -0.12", "Bi -0.60 -0.73 2.04", "Bi 2.14 -0.35 -1.11", "Bi -0.44 -1.87 -0.71", "Bi 0.83 2.13 -0.10"], "nearest_slab_atoms_ang": ["O 1.79 -0.33 -3.38", "Al 1.15 2.73 -2.82", "O -0.86 -0.95 -3.47", "Al -2.38 -0.36 -2.89", "O 0.79 -2.99 -3.42", "O 4.36 0.12 -3.38", "Al 2.08 -1.98 -4.01", "O -1.79 -3.40 -3.38"]}}, "lone_adatom": {"binding_against_the_free_atom_eV": {"r²SCAN+rVV10": 0.89, "PBEsol": 1.0, "rev-vdW-DF2": 1.1}, "in_r²SCAN+rVV10": {"each_atom's_nearest_in_the_slab_ang": ["O 2.29"], "heights_over_the_clean_slab's_highest_atom_but_H_ang": [2.11], "largest_move_of_a_slab_atom_but_H_ang": 0.41, "bader_charge_e": 0.03, "atoms'_Hirshfeld_moments_muB": [0.9], "moment_of_the_cell_muB": 1.0, "highest_filled_and_lowest_empty_level_on_the_mesh_from_the_vacuum_eV": [-4.85, -3.03]}}, "free_atom's_unpaired_electrons": {"r²SCAN+rVV10": 3.0, "PBEsol": 3.0, "rev-vdW-DF2": 3.0, "HSE06+D3(BJ)": 3.0}, "clean_slab_in_r²SCAN+rVV10": {"band_edges_from_the_vacuum_on_a_3x3_mesh_through_Gamma_eV": [-6.64, -1.28]}, "other_runs": "Those of the lone adatom, the clean slab and the other references are in this pair's record of two atoms, and each smaller cluster's in its own.", "run_times": ["relaxations with a learned potential, and not DFT, 5 runs (145 atoms): 1 to 26 s each on one shared H100.", "search for a cluster's structures on the learned potential PET-MAD-S v1.6.0 (145 atoms): 706 s on 8 vCPUs (Intel Xeon).", "search for a cluster's structures on the learned potential PET-OMat-S v1.0.0 (145 atoms): 516 s on 8 vCPUs (Intel Xeon).", "r²SCAN+rVV10 points of a first look at a cluster, in the DFT code, 9 runs (145 atoms): 88 to 259 s each on 8 vCPUs (AMD EPYC, Intel Xeon).", "r²SCAN+rVV10 points of a first look at a cluster (first steps chosen on PET-MAD-S v1.6.0, corrected to them), in the DFT code, 6 runs (145 atoms): 106 to 383 s each on 8 vCPUs (AMD EPYC, AMD EPYC 9755, Intel Xeon).", "r²SCAN+rVV10 points of a first look at a cluster (first steps chosen on PET-OMat-S v1.0.0, corrected to them), in the DFT code, 7 runs (145 atoms): 111 to 247 s each on 8 vCPUs (AMD EPYC, AMD EPYC 9755, Intel Xeon).", "r²SCAN+rVV10 points that relax a cluster, in the DFT code, 4 runs (145 atoms): 152 to 1,979 s each on 8 vCPUs (AMD EPYC, Intel Xeon).", "r²SCAN+rVV10 points that relax a cluster (first steps chosen on PET-OMat-S v1.0.0, corrected to them), in the DFT code, 2 runs (145 atoms): 195 to 896 s each on 8 vCPUs (AMD EPYC, Intel Xeon).", "r²SCAN+rVV10 points that relax a cluster (first steps chosen on PET-MAD-S v1.6.0, corrected to them), in the DFT code (145 atoms): 314 s on 8 vCPUs (AMD EPYC).", "r²SCAN+rVV10 points that relax a cluster, with the search for lower states, in the DFT code, 2 runs (145 atoms): 694 to 909 s each on 16 vCPUs (Intel Xeon).", "r²SCAN+rVV10 points that relax a cluster, with the search for lower states (first steps chosen on PET-MAD-S v1.6.0, corrected to them), in the DFT code (145 atoms): 858 s on 16 vCPUs (AMD EPYC 9755).", "PBEsol points that relax a cluster, with the search for lower states, in the DFT code, 2 runs (145 atoms): 405 to 669 s each on 16 vCPUs (AMD EPYC, Intel Xeon).", "rev-vdW-DF2 points that relax a cluster, with the search for lower states, in the DFT code, 2 runs (145 atoms): 270 to 481 s each on 16 vCPUs (AMD EPYC, AMD EPYC 9755).", "r²SCAN+rVV10 single points of a cluster lifted off its slab, with the search for lower states, in the DFT code, 2 runs (5 atoms): 225 to 432 s each on 8 vCPUs (AMD EPYC 9755, Intel Xeon)."]}